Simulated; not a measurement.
{"reaction": "Ru(C2H5)Cp(CO) + SiH(OSiH3)3 → RuH(Si(OSiH3)3)(C2H5)Cp(CO)", "site": "SiH(OSiH3)3 stands for a hydride. The surface is silica.", "fragment": "Ru(C2H5)Cp(CO) is a fragment of the precursor Ru(C2H5)Cp(CO)2, and the cost of making it is left out.", "what": "Oxidative addition. It breaks H–Si, and makes Ru–H and Ru–Si.", "abbreviations": {"Cp": "cyclopentadienyl, C5H5"}, "about": "In area-selective deposition, unwanted growth often starts at a few sites or flaws of the surface that should stay bare. This is one first reaction at such a site, of a precursor, a fragment of one, an inhibitor, a co-reactant or a by-product. The second reactant is a small molecule that stands for one site of a surface, and its other groups only cap the bonds that would go on into the solid. It's free in the gas, so it lacks the solid's stiffness, crowding and neighbouring sites, and a cap that bends round and binds can set a value or a trend. Each molecule is taken as a monomer, though some dimerise, as many of Al's do. The entropies and rates are those of two free molecules, so they don't give a chance of sticking to a surface. The reaction was listed by rule, so the same pair may react faster in another way, and its molecules may never have been made. A complex may be held by a cap, and needn't be the lowest. Formulas show which atoms were joined at the start, and no multiple bonds.", "method": {"program": "PySCF 2.15.1, in Gaussian basis sets with density fitting. Elements beyond Kr have scalar-relativistic core potentials, and lighter ones no relativity.", "search": "The learned potential OrbMol-v2 searched each molecule's shapes, conformers and spins. It sought the path from random guesses with the bonds half made, and by drawing the free molecules together, and followed each saddle down on both sides. Isomers of one complex are taken to interconvert freely.", "structures": "The lowest few forms of each molecule and the lowest path's saddles were relaxed in ωB97X-D3(BJ), in def2-TZVP with def2-SVP on C and H. So were that path's intermediates, and the reactants' complex and the deepest one where the potential binds them by over 34 kJ/mol, in one whole spin. That functional also gave the harmonic vibrations (by finite differences), the dipoles, the Mayer bond orders and the Hirshfeld charges, whose free atoms are spherical, spin-restricted Hartree–Fock ones.", "energies": "Single points on those structures in def2-TZVPD, with no counterpoise correction. ωB97M-V is the main method, and each molecule has the spin that is lowest in it. Open shells are unrestricted, and so is a singlet saddle, pair's complex or molecule with a partly filled d shell, where ωB97X-D3(BJ) finds that lower. Those states were tested for stability only in that functional, from which the others start. The d⁰ molecules of Cr, Ru and Os were tested too, unless a doubt says otherwise, but are taken as open shells only where all four functionals prefer that by 8 kJ/mol or more, since exact exchange favours it. Other singlet molecules are restricted and untested. r²SCAN has no exact exchange, and usually puts barriers too low. Spin–orbit coupling is left out, but for the levels of free O, OH and halogen atoms, which are from separate first-order PBE0 runs in our DFT code.", "thermal_terms": "Ideal gases at 1 bar, of rigid rotors with unscaled harmonic vibrations, each in one conformer. The entropy of modes under about 100 cm⁻¹ is damped by Grimme's formula. All the methods share these terms.", "rates": "Transition-state theory from the free reactants over each saddle, with Eckart's tunnelling. That is in series with their meeting, as hard spheres 5 Å across, and with the products' parting, by detailed balance with such a meeting (or for a single product, with its falling apart at kT/h). They're forward rates, in the limit of high pressure, with any complex in a steady state. An error of 10 kJ/mol changes one eightfold at 300 °C. The shared entropies' error can be tenfold too, and isn't in the spread."}, "known_errors": ["Against measurements on small molecules, ωB97M-V missed three of our five marks. Its reaction enthalpies are off by 7 kJ/mol on average (8%) in 27 cases with no transition metal, which passed, and by 20 (24%) in 14 with one, which missed. Its 16 rates of abstraction are off threefold on average, which passed. Its 12 other rates are off twentyfold, and their changes between like cases by 106%, which missed. The worst are its only two of transition metals: Ti(NMe2)4 with NH3 is ten million times too slow, for no known reason, and Fe(CO)4 with H2, which changes spin, 20,000 times too fast. Its 20 activation energies are off by 7 kJ/mol (42%), which missed. In that order CCSD(T), which lacks that Ti case, is off by 6%, 16%, elevenfold, eightfold and 21%. Four more cases have no calculated rate. Nearly all the rates are of silanes and germanes, and none is of Mo, W, Ru, Rh or Ir, nor of an exchange between centres, a silylation, an addition to an oxo or a transfer of O.", "In 47 random cases with a rate, most of them small, a separate search from other random starts gave one over ten times higher in 1 (2%), by 300,000 times, and over ten times lower in 2.", "DFT refines only the potential's lowest saddle for a stage, unless that fails. ", "No site's model was checked against a measurement on a surface. So a small difference between two sites may be chance."], "molecules": {"Ru(C2H5)Cp(CO)": {"spin": "singlet", "charges_e": ["Ru +0.29"], "dipole_D": 2.5, "symmetry_number": 1}, "SiH(OSiH3)3": {"spin": "singlet", "reacting_bonds": ["H–Si 1.47 Å, order 0.97"], "dipole_D": 0.9, "symmetry_number": 3}, "RuH(Si(OSiH3)3)(C2H5)Cp(CO)": {"spin": "singlet", "reacting_bonds": ["Ru–H 1.60 Å, order 0.62", "Ru–Si 2.33 Å, order 0.82"], "charges_e": ["Ru +0.31"], "dipole_D": 3.62, "symmetry_number": 1}}, "the_parted_bond_in_the_product": "H–Si 1.92 Å, order 0.27", "reaction_enthalpy_at_298_K_kJ_mol": {"ωB97M-V": -111.5, "PW6B95-D3(BJ)": -105.2, "PBE0-D3(BJ)": -117.1, "r²SCAN-D4": -117.5, "range": "12.3 kJ/mol, 11% of their mean size", "signs": "agree"}, "of_which_zero_point_kJ_mol": 9.3, "reaction_entropy_at_298_K_J_mol_K": -196.8, "ωB97M-V_reaction_free_energy_at_1_bar_kJ_mol": {"100 °C": -37.4, "200 °C": -16.9, "300 °C": 3.5, "400 °C": 23.8}, "paths": [{"whole_spin": "singlet", "tries": 224, "path": "The lowest found. A lower one may exist.", "stages": [{"saddle_between": "the reactants' complex and the product, by descents in DFT", "imaginary_mode_cm-1": "181i", "enthalpy_over_the_free_reactants_at_298_K_kJ_mol": {"ωB97M-V": 34.9, "PW6B95-D3(BJ)": 30.6, "PBE0-D3(BJ)": 34.6, "r²SCAN-D4": 32.4, "range": "4.3 kJ/mol, 13% of their mean size", "signs": "agree"}, "of_which_zero_point_kJ_mol": 1.7, "entropy_at_298_K_J_mol_K": -172.1, "parting": ["H–Si 1.47 Å, order 0.93"], "forming": ["Ru–H 2.66 Å, order 0.04", "Ru–Si 3.45 Å, order 0.06"], "charge_on_the_first_reactants_atoms_e": 0.06, "structure_Å": "Ru 0.00 0.00 0.00; C -0.70 0.52 -1.88; H -1.19 1.50 -1.99; H -1.38 -0.24 -2.27; C 0.64 0.50 -2.62; H 0.52 0.35 -3.71; H 1.21 1.43 -2.48; H 1.30 -0.33 -2.29; C -0.84 -0.53 1.89; H -1.06 0.22 2.65; C -1.73 -0.92 0.82; H -2.73 -0.54 0.65; C -1.07 -1.96 0.08; H -1.46 -2.48 -0.79; C 0.20 -2.16 0.68; H 0.97 -2.85 0.31; C 0.35 -1.32 1.82; H 1.20 -1.28 2.49; C 0.11 1.80 0.41; O 0.12 2.91 0.72; Si 6.38 0.60 0.58; H 6.19 1.94 1.20; H 7.41 0.68 -0.48; H 6.81 -0.36 1.63; O 4.96 0.10 -0.10; Si 3.41 0.46 0.24; H 2.57 -0.60 -0.33; O 3.27 0.54 1.86; Si 2.70 1.60 2.99; H 1.32 1.24 3.38; H 3.58 1.49 4.18; H 2.73 2.98 2.46; O 3.02 1.88 -0.42; Si 3.63 3.30 -0.97; H 3.64 4.30 0.12; H 2.77 3.78 -2.09; H 5.02 3.09 -1.46"}]}], "rates": {"°C": [100, 200, 300, 400], "log10_rate_constant_cm3_per_molecule_and_s": {"ωB97M-V": [-20.5, -19.5, -18.8, -18.3], "PW6B95-D3(BJ)": [-19.9, -19.0, -18.4, -18.0], "PBE0-D3(BJ)": [-20.5, -19.5, -18.8, -18.3], "r²SCAN-D4": [-20.1, -19.2, -18.6, -18.1], "range": [0.6, 0.5, 0.4, 0.3]}, "ωB97M-V_log10_chance_per_collision": [-10.8, -9.9, -9.3, -8.8], "ωB97M-V_limited_at_300_°C_by": "a saddle", "ωB97M-V_tunnelling_factor_at_the_highest_saddle": [1.0, 1.0, 1.0, 1.0]}, "notes_on_the_results": {"doubts": ["In the product the parted bond is only 0.45 Å longer than it was, so some of it remains, as a bridge or as in a σ complex."]}, "run_times": ["search over shapes, conformers and spins, with the learned potential OrbMol-v2, 2 runs (17 to 20 atoms): 73 to 138 s each on 4 vCPUs (AMD EPYC).", "ωB97X-D3(BJ) relaxations and vibrations, and single points in four functionals, in PySCF, 2 runs (17 to 20 atoms): 1,118 to 1,433 s each on 8 vCPUs (AMD EPYC).", "search over shapes, conformers and spins, with the learned potential OrbMol-v2 (37 atoms): 614 s on 16 vCPUs (AMD EPYC).", "ωB97X-D3(BJ) relaxations and vibrations, and single points in four functionals, in PySCF (37 atoms): 15,999 s on 32 vCPUs (Intel Xeon).", "search for a reaction's path, with the learned potential OrbMol-v2, 2 runs (37 atoms): 2,039 to 3,797 s each on 16 vCPUs (AMD EPYC, Intel Xeon).", "ωB97X-D3(BJ) saddle search and vibrations, and single points in four functionals, in PySCF (37 atoms): 22,622 s on 32 vCPUs (AMD EPYC)."]}